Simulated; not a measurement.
{"formula": "VNiRh2", "space_group": "R-3m", "property": "plasma frequency and Fermi velocity", "method": {"name": "r²SCAN", "program": "The DFT code and BoltzTraP2 26.3.1", "known_error": "In our tests on 28 metals, its plasma frequencies missed the measured ones by 13% in the median and were mostly too high, most of all in the magnets Fe and FeSn, at 1.7 and 2.6 times the measured."}, "notes": ["BoltzTraP2 interpolated the bands from 423 irreducible k-points. The sums over the Fermi surface are at 300 K, without spin–orbit coupling. The plasma frequency is Drude's, unscreened. All electrons are taken to have one mean free path λ, which isn't calculated. Correlations that make electrons heavier are left out.", "These are the figures of the magnetic order that is given, and can change much with that order."], "caution": "The crystal's structure or ground state is in some doubt; see the notes after the results.", "values": {"plasma_frequency_eV": 3.54, "rms_fermi_velocity_1e5_m_per_s": 3.02, "resistivity_times_mean_free_path_1e-16_ohm_m2": 13.6, "lowest_plasma_frequency_eV": 3.41, "highest_plasma_frequency_eV": 3.6, "resistivity_times_mean_free_path_along_best_axis_1e-16_ohm_m2": 12.3, "resistivity_times_mean_free_path_along_worst_axis_1e-16_ohm_m2": 14.4, "spin_polarisation_of_current_percent": -7}, "structure": {"cell": {"a": 5.304, "c": 18.864}, "sites": [["V", "3a", 0, 0, 0], ["V", "6c", 0, 0, 0.2176], ["Ni", "9e", 0.5, 0, 0], ["Rh", "18h", 0.1657, 0.8343, 0.5586]], "relaxed_in": "r²SCAN", "starting_structure": "a guess, made by putting other elements into another crystal's structure, and relaxing or resizing it with learned potentials"}, "ground_state": {"method": "r²SCAN", "program": "dft", "energy_above_hull_meV_per_atom": 20, "magnetic_order": "ferrimagnetic", "kind_of_order_is_decided_in_this_method": false}, "notes_on_the_results": {"notes": ["The plasma frequency is 3.60 eV in the ab plane and 3.41 along c, with a root mean square of 3.54.", "The resistivity times λ is 14.4 × 10⁻¹⁶ Ω m² in the ab plane and 12.3 along c, with a harmonic mean of 13.6.", "The mean plasma frequency is 2.41 eV for the majority spin and 2.59 eV for the minority spin, which add in squares. In these sums the two spins have 0.30 and 0.37 states per eV and atom, with root-mean-square velocities of 3.05 and 3.00 × 10⁵ m/s. With one relaxation time, the current's spin polarisation is 7%, in favour of the minority spin.", "The remaining notes are on the crystal's structure and ground state.", "The magnetic order is undecided, since the lowest states are too close to rank with confidence. DFT often gives a metal weak moments that the real one lacks, so this one's may not be real."]}, "run_times": {"this_property": ["r²SCAN single point with band energies, 5 runs (12 atoms, 784 k-points, spin-polarised): from 17 s (bands at 72 k-points) to 51 s (bands at 423 k-points) on 16 vCPUs (AMD EPYC), summing to 3.0 min.", "BoltzTraP2, band interpolation and Boltzmann transport, 3 runs (12 atoms): from 6 s (21 bands, 72 irreducible k-points) to 9 s (22 bands, 423 irreducible k-points) on 4 vCPUs (AMD EPYC), summing to 22 s.", "Together these used 49 vCPU-minutes."]}}